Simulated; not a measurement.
{"property": "local vibrational modes of a defect", "host": "cubic BN", "formula": "BN", "defect": "C on a site of N paired with an interstitial H", "symbol": "C_N–H_i", "charge": "0", "space_group_of_the_host": "F-43m", "series": ["Local modes of an interstitial H paired with another defect, in cubic BN", "Local modes of C_N–H_i in cubic BN, by charge", "Local modes of C_N–H_i(0) across hosts"], "method": "Every value is calculated by DFT, and not measured, in the plane-wave PAW program VASP 6.6.1, and is in the meta-GGA r²SCAN unless it's under another method's name. The cell has 96 sites, on the lattice of r²SCAN in our DFT code, with one mean-value k-point, a cutoff of 500 eV and the PAW files B_GW, C_GW_new, H_GW and N_GW_new. Each run began with a rough one in PBEsol. The form and spin that it starts from were the lowest at this charge in HSE06, in a search of many sites, shapes and spins in our DFT code, on an earlier build, in which this charge is stable for some Fermi levels. That leaves out states whose carrier spreads into the host's bands. Such a search misses a lower form in about 4% of cases. r²SCAN relaxed that start, and moved each light atom (H#1 and C#2) by ±0.02 Å along three axes. The other force constants began as the perfect supercell's in r²SCAN, with guessed springs for new bonds. Those that a local mode needs were then calculated, by further moves along it, until at least 95% of it lay along calculated moves. That analysis is by our own code. To compare methods, the screened hybrid HSE06 and the GGAs PBEsol and RPBE were each set to relax the defect in that cell, and to move it there along the highest of those modes, up to three (only the highest of a degenerate set), allowing for a small change in their shape. All keep that one lattice. Each method's own would change its values. A stretch's anharmonic levels solve Schrödinger's equation on r²SCAN's curve along that mode alone. That leaves out its coupling to bends, rotation and the neighbours' own motion, which matters most for H between two atoms or in a strong hydrogen bond. There is no dispersion term, spin–orbit coupling, temperature or zero-point expansion of the lattice.", "lab_check": "For modes of H, r²SCAN passed a check against 43 measured lines, mostly stretches, in Si, Ge, III–V and II–VI compounds and oxides. Taking the anharmonic fundamental where one is given, it was 3.3% off on average and 12% at worst, and its changes between defects in one host were 15% off, with the right sign in all 61 that were over 3%. Ten of those stretches have only a harmonic value, which was 5% too high on average. With the same anharmonic shifts, HSE06 was about 4% off (mostly too high), PBEsol 6% (mostly too low) and RPBE 3%. For modes of heavier atoms, r²SCAN passed a check against 45 measured lines in semiconductors, with none in an oxide. It found no mode for one. Its harmonic values of the rest were 2.0% off on average and 9% at worst, and its changes between defects in one host were 8% off, with the right sign in 269 of the 270 that were over 3%. HSE06 was about 2% off, and PBEsol and RPBE 3 to 4% too low. Over both H and heavier atoms, 45 isotope shifts were 4.6% off. Most of the measured lines were read in abstracts, reviews and tables, and no mode in a gap of the host's bands was among them.", "known_error": "In 95 defects in oxides, nitrides and other crystals with wide gaps, a cell of about twice this size changed local modes by 0.5% on average and 2.6% at most, but for one that relaxed otherwise. A 2×2×2 k-mesh changed those of about 120 defects by 0.2% on average and 3% at most. Harder PAW files at 950 eV changed 115 defects' modes by 0.5% on average and 7% at most. Moving every atom changed three defects' by at most 0.2%. A mode near a band's edge can count as local in one cell and not in another, and one can be missed if it's weakly localised, above all in a gap, or if it lies mostly on a displaced neighbour. Under 1,000 cm⁻¹ HSE06's values, which come from its forces, are now and then rough. ", "definitions": "A local mode here lies outside the perfect crystal's phonon bands (over 1% above their top, or in a gap and 2.5% clear of them), and has at least 30% of its kinetic energy on the light atoms and their neighbours. The defect's other atoms may have modes of their own, which are given apart, and only where they were calculated and lie over 2% above the bands. The point group is that of the atoms within about 3 Å of the defect, to 0.05 Å. Modes that it makes degenerate are given as one, at their mean, since the cell's shape and its k-points can split them, and can lower the point group too. Wavenumbers are harmonic unless they're called anharmonic, and are for each element's commonest isotope. Whether a mode shows in infrared absorption or Raman scattering isn't calculated. A light atom's force constants and own wavenumbers are with every other atom held, along its three principal axes, and aren't lines of a spectrum. Its quartiles are those of the wavenumbers among which its kinetic energy along that axis is shared once all atoms move. Inside the host's bands these are rough, since they rest mostly on the perfect crystal's force constants, and are no sharp lines. A small v is a vacancy.", "structure_in_r²SCAN": {"shape": "One H lies between the sites, with 1 C at 1.07 Å and 2 B at 1.40 Å. One C lies on a 4-fold site of N, with 1 H at 1.07 Å and 4 B at 1.56 to 1.69 Å. Those two atoms are 1.07 Å apart.", "point_group": "Cs", "atoms_Å": {"H#1": "0.000 0.000 0.000", "C#2": "1.062 0.093 -0.093", "B#3": "0.106 1.087 0.883", "B#4": "0.105 -0.883 -1.086", "B#5": "1.921 -0.830 0.830", "B#6": "1.908 1.024 -1.024"}, "largest_force_left_eV/Å": 0.003}, "electrons_in_r²SCAN": {"net_spin_μB": 0, "least_gap_within_one_spin_at_the_k_point_eV": 5.55, "energies_of_other_net_spins_above_it_unrelaxed_eV": {"2 μB": 5.5}}, "top_of_the_host's_phonon_bands_in_r²SCAN": "1312 cm⁻¹, from the force constants of a perfect cell of 216 sites. Those lack the long-range field of the longest longitudinal optical waves, which may lie higher, or in a gap. Without that field a gap among the optical bands can also close, and a mode in it then isn't listed.", "local_modes": [{"r²SCAN_wavenumber_cm⁻¹": 3232, "degeneracy": 1, "lies": "146% above the host's phonon bands", "motion": "It mainly stretches C#2–H#1.", "shares_of_its_kinetic_energy": {"H#1": 0.93, "C#2": 0.07}, "moves_for_a_longest_of_1": {"H#1": "-0.99 -0.08 0.08", "C#2": "0.08 0.01 -0.01"}, "changes_of_bonds_with_those_moves": {"H#1–C#2": 1.08}, "direction_of_H#1's_move": "7° from a ⟨100⟩ direction", "isotopes_in_r²SCAN": [{"change": "D in place of H at H#1", "wavenumber_cm⁻¹": 2377, "shift_cm⁻¹": -855.1, "ratio_of_H's_to_D's": 1.36}, {"change": "¹³C in place of ¹²C at C#2", "wavenumber_cm⁻¹": 3223, "shift_cm⁻¹": -9.2}], "anharmonic_in_r²SCAN": {"fundamental_cm⁻¹": 3111, "change_from_the_harmonic_%": -3.7, "first_overtone_cm⁻¹": 6104, "fundamental_with_D_cm⁻¹": 2311, "ratio_of_H's_to_D's": 1.346, "change_in_C#2–H#1_in_Å_and_energy_in_eV": ["-0.269 2.301", "-0.135 0.424", "0.000 0.000", "0.135 0.252", "0.269 0.801", "0.404 1.452"]}, "by_method_cm⁻¹": {"r²SCAN": 3232, "HSE06": 3225, "PBEsol": 3010, "RPBE": 3103}, "methods'_range_as_%_of_their_mean": 7.0}, {"r²SCAN_wavenumber_cm⁻¹": 1765, "degeneracy": 1, "lies": "35% above the host's phonon bands", "motion": "H#1 moves across its bond to C#2: a bend, or wag.", "shares_of_its_kinetic_energy": {"H#1": 0.81, "B#3": 0.07, "B#4": 0.07, "C#2": 0.04}, "moves_for_a_longest_of_1": {"H#1": "0.00 0.71 0.71", "C#2": "0.00 0.05 0.05", "B#3": "0.00 -0.07 -0.05", "B#4": "0.00 -0.05 -0.07"}, "changes_of_bonds_with_those_moves": {"H#1–B#4": 1.08, "H#1–B#3": -1.08, "C#2–B#4": 0.13, "C#2–B#3": -0.13}, "direction_of_H#1's_move": "0° from a ⟨110⟩ direction", "isotopes_in_r²SCAN": [{"change": "D in place of H at H#1", "wavenumber_cm⁻¹": 1384, "shift_cm⁻¹": -381.4, "ratio_of_H's_to_D's": 1.276}, {"change": "¹³C in place of ¹²C at C#2", "wavenumber_cm⁻¹": 1763, "shift_cm⁻¹": -2.7}], "by_method_cm⁻¹": {"r²SCAN": 1765, "HSE06": 1794, "PBEsol": 1655, "RPBE": 1739}, "methods'_range_as_%_of_their_mean": 8.0}], "light_atoms_in_r²SCAN": [{"atom": "H#1", "neighbours_Å": {"C#2": 1.07, "B#4": 1.404, "B#3": 1.404}, "principal_axes": [{"axis": "-0.99 -0.08 0.08", "force_constant_eV/Å²": 36.0, "own_wavenumber_cm⁻¹": 3117, "quartiles_cm⁻¹": [3230, 3230, 3230]}, {"axis": "0.00 0.71 0.71", "force_constant_eV/Å²": 9.72, "own_wavenumber_cm⁻¹": 1620, "quartiles_cm⁻¹": [1770, 1770, 1770]}, {"axis": "-0.11 0.70 -0.70", "force_constant_eV/Å²": 0.8, "own_wavenumber_cm⁻¹": 464, "quartiles_cm⁻¹": [210, 210, 420]}], "harmonic_zero_point_energy_saved_by_D_meV": 89}, {"atom": "C#2", "neighbours_Å": {"H#1": 1.07, "B#5": 1.562, "B#6": 1.566, "B#4": 1.689, "B#3": 1.69}, "principal_axes": [{"axis": "-0.98 -0.13 0.13", "force_constant_eV/Å²": 64.9, "own_wavenumber_cm⁻¹": 1212, "quartiles_cm⁻¹": [690, 860, 1070]}, {"axis": "-0.18 0.69 -0.70", "force_constant_eV/Å²": 46.7, "own_wavenumber_cm⁻¹": 1029, "quartiles_cm⁻¹": [700, 1120, 1280]}, {"axis": "0.00 0.71 0.71", "force_constant_eV/Å²": 21.4, "own_wavenumber_cm⁻¹": 696, "quartiles_cm⁻¹": [460, 530, 690]}]}], "bonds_by_method_Å": {"H#1–C#2": {"r²SCAN": 1.07, "HSE06": 1.073, "PBEsol": 1.093, "RPBE": 1.082}}, "host_crystal": {"primitive_cell_Å": ["1.8049 -1.8049 0.0000", "-1.8049 0.0000 -1.8049", "1.8049 1.8049 0.0000"], "supercell_matrices": {"96 sites": [[2, -2, 0], [4, 3, 3], [-2, 1, 3]]}}, "run_times": ["r²SCAN relaxation, force constants and local modes, in VASP, in the small cell (97 atoms): 1,823 s on 16 vCPUs (AMD EPYC).", "HSE06 relaxation and displacements, in VASP, in the small cell (97 atoms): 1,135 s on 16 vCPUs (AMD EPYC).", "PBEsol relaxation and displacements, in VASP, in the small cell (97 atoms): 202 s on 16 vCPUs (AMD EPYC).", "RPBE relaxation and displacements, in VASP, in the small cell (97 atoms): 214 s on 16 vCPUs (AMD EPYC).", "r²SCAN single point at another spin, in VASP, in the small cell (97 atoms): 66 s on 16 vCPUs (Intel Xeon)."]}